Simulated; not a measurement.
{"property": "local vibrational modes of a defect", "host": "wurtzite AlN", "formula": "AlN", "defect": "Hf on a site of Al paired with Si on a site of Al", "symbol": "Hf_Al–Si_Al", "charge": "0", "space_group_of_the_host": "P6_3mc", "series": ["Local modes of Si on a site of Al paired with another defect, in wurtzite AlN", "Local modes of Hf_Al–Si_Al in wurtzite AlN, by charge", "Local modes of Hf_Al–Si_Al(0) across hosts"], "method": "Every value is calculated by DFT, and not measured, in the plane-wave PAW program VASP 6.6.1, and is in the meta-GGA r²SCAN unless it's under another method's name. The cell has 72 sites, on the lattice of r²SCAN in our DFT code, with one mean-value k-point, a cutoff of 500 eV and the PAW files Al, Hf_sv_GW, N_GW_new and Si. Each run began with a rough one in PBEsol. The form and spin that it starts from were the lowest at this charge in HSE06, in a search of many sites, shapes and spins in our DFT code, on an earlier build, in which this charge is stable for some Fermi levels. That leaves out states whose carrier spreads into the host's bands. Such a search misses a lower form in about 4% of cases. r²SCAN relaxed that start, and moved the light atom (Si#1) by ±0.02 Å along three axes. The other force constants began as the perfect supercell's in r²SCAN, with guessed springs for new bonds. Those that a local mode needs were then calculated, by further moves along it, until at least 95% of it lay along calculated moves. That analysis is by our own code. To compare methods, the screened hybrid HSE06 and the GGAs PBEsol and RPBE were each set to relax the defect in that cell, and to move it there along the highest of those modes, up to three (only the highest of a degenerate set), allowing for a small change in their shape. All keep that one lattice. Each method's own would change its values. There is no dispersion term, spin–orbit coupling, temperature or zero-point expansion of the lattice.", "lab_check": "For modes of heavier atoms, r²SCAN passed a check against 45 measured lines in semiconductors, with none in an oxide. It found no mode for one. Its harmonic values of the rest were 2.0% off on average and 9% at worst, and its changes between defects in one host were 8% off, with the right sign in 269 of the 270 that were over 3%. HSE06 was about 2% off, and PBEsol and RPBE 3 to 4% too low. Over both H and heavier atoms, 45 isotope shifts were 4.6% off. Most of the measured lines were read in abstracts, reviews and tables, and no mode in a gap of the host's bands was among them.", "known_error": "In 95 defects in oxides, nitrides and other crystals with wide gaps, a cell of about twice this size changed local modes by 0.5% on average and 2.6% at most, but for one that relaxed otherwise. A 2×2×2 k-mesh changed those of about 120 defects by 0.2% on average and 3% at most. Harder PAW files at 950 eV changed 115 defects' modes by 0.5% on average and 7% at most. Moving every atom changed three defects' by at most 0.2%. A mode near a band's edge can count as local in one cell and not in another, and one can be missed if it's weakly localised, above all in a gap, or if it lies mostly on a displaced neighbour. Under 1,000 cm⁻¹ HSE06's values, which come from its forces, are now and then rough. ", "definitions": "A local mode here lies outside the perfect crystal's phonon bands (over 1% above their top, or in a gap and 2.5% clear of them), and has at least 30% of its kinetic energy on the light atoms and their neighbours. The defect's other atoms may have modes of their own, which are given apart, and only where they were calculated and lie over 2% above the bands. The point group is that of the atoms within about 3 Å of the defect, to 0.05 Å. Modes that it makes degenerate are given as one, at their mean, since the cell's shape and its k-points can split them, and can lower the point group too. Wavenumbers are harmonic unless they're called anharmonic, and are for each element's commonest isotope. Whether a mode shows in infrared absorption or Raman scattering isn't calculated. A light atom's force constants and own wavenumbers are with every other atom held, along its three principal axes, and aren't lines of a spectrum. Its quartiles are those of the wavenumbers among which its kinetic energy along that axis is shared once all atoms move. Inside the host's bands these are rough, since they rest mostly on the perfect crystal's force constants, and are no sharp lines. A small v is a vacancy.", "structure_in_r²SCAN": {"shape": "One Si lies 0.37 Å from a 4-fold site of Al, with 4 N at 1.82 to 2.11 Å. One Hf lies on a 4-fold site of Al, with 4 N at 2.02 to 2.16 Å. Those two atoms are 2.66 Å apart.", "point_group": "C1", "atoms_Å": {"Si#1": "0.000 0.000 0.000", "N#2": "-1.167 -1.179 -0.747", "N#3": "0.560 1.528 -0.829", "N#4": "0.333 -0.207 1.792", "N#5": "1.736 -1.021 -0.627", "Hf#6": "-1.251 2.346 -0.134"}, "largest_force_left_eV/Å": 0.006}, "electrons_in_r²SCAN": {"net_spin_μB": 0, "least_gap_within_one_spin_at_the_k_point_eV": 1.62, "energies_of_other_net_spins_above_it_unrelaxed_eV": {"2 μB": 1.18}}, "top_of_the_host's_phonon_bands_in_r²SCAN": "898 cm⁻¹, from the force constants of a perfect cell of 160 sites. Those lack the long-range field of the longest longitudinal optical waves, which may lie higher, or in a gap. Without that field a gap among the optical bands can also close, and a mode in it then isn't listed.", "local_modes": [{"r²SCAN_wavenumber_cm⁻¹": 599, "degeneracy": 1, "lies": "in the gap between the host's phonon bands, from 577 to 623 cm⁻¹", "motion": "It's mostly a motion of other atoms, with under a tenth of its kinetic energy on Si#1.", "shares_of_its_kinetic_energy": {"N#2": 0.17, "N#4": 0.12, "N#5": 0.09, "Si#1": 0.07, "N#3": 0.04}, "moves_for_a_longest_of_1": {"Si#1": "-0.31 0.00 -0.32", "N#2": "0.97 -0.15 -0.19", "N#3": "0.28 -0.38 0.04", "N#4": "-0.36 0.23 0.70", "N#5": "-0.32 0.19 0.62"}, "changes_of_bonds_with_those_moves": {"Si#1–N#2": -0.78, "Si#1–N#3": -0.3, "Si#1–N#4": 0.97, "Si#1–N#5": -0.37}, "isotopes_in_r²SCAN": [{"change": "³⁰Si in place of ²⁸Si at Si#1", "wavenumber_cm⁻¹": 598, "shift_cm⁻¹": -1.4}], "by_method_cm⁻¹": {"r²SCAN": 599, "HSE06": 599, "PBEsol": 589, "RPBE": 592}, "methods'_range_as_%_of_their_mean": 1.7}], "light_atoms_in_r²SCAN": [{"atom": "Si#1", "neighbours_Å": {"N#2": 1.82, "N#3": 1.826, "N#4": 1.834, "N#5": 2.11}, "principal_axes": [{"axis": "-0.32 -0.92 0.22", "force_constant_eV/Å²": 27.1, "own_wavenumber_cm⁻¹": 514, "quartiles_cm⁻¹": [350, 460, 560]}, {"axis": "0.43 0.07 0.90", "force_constant_eV/Å²": 24.3, "own_wavenumber_cm⁻¹": 486, "quartiles_cm⁻¹": [300, 420, 570]}, {"axis": "0.85 -0.38 -0.38", "force_constant_eV/Å²": 12.6, "own_wavenumber_cm⁻¹": 350, "quartiles_cm⁻¹": [240, 290, 380]}]}], "bonds_by_method_Å": {"mean from Si#1 to N#2, N#3 and N#4": {"r²SCAN": 1.827, "HSE06": 1.823, "PBEsol": 1.831, "RPBE": 1.833}}, "host_crystal": {"primitive_cell_Å": ["3.1071 0.0000 0.0000", "-1.5536 2.6908 0.0000", "0.0000 0.0000 4.9789"], "supercell_matrices": {"72 sites": [[-3, -1, -1], [3, 1, -1], [0, -3, 1]]}}, "run_times": ["r²SCAN relaxation, force constants and local modes, in VASP, in the small cell (72 atoms): 1,939 s on 16 vCPUs (AMD EPYC).", "HSE06 relaxation and displacements, in VASP, in the small cell (72 atoms): 774 s on 16 vCPUs (Intel Xeon).", "PBEsol relaxation and displacements, in VASP, in the small cell (72 atoms): 203 s on 16 vCPUs (AMD EPYC).", "RPBE relaxation and displacements, in VASP, in the small cell (72 atoms): 166 s on 16 vCPUs (Intel Xeon).", "r²SCAN single point at another spin, in VASP, in the small cell (72 atoms): 91 s on 16 vCPUs (AMD EPYC)."]}